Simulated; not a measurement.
{"series": "Pairs of F on a site of O with a defect on a site of La in rhombohedral LaAlO3, at the charge +1", "what_changes": "the partner", "about": "These values are gathered from the members' own records, and the series may have further members that aren't given here. A pair of members is compared in the methods that have both. The methods disagree on it if two put it in opposite orders, each by more than any stated margin, and it's otherwise too close to tell if one is within that margin. Signs are counted likewise. A percentage is null where the mean size is within the margin. Agreement between methods doesn't show that they're right.", "quantities": [{"quantity": "the relaxation volume with the Fermi level tied to the conduction band's edge, in Å³", "methods_and_checks": ["Plane-wave PAW DFT, from supercells' stresses, with each method on its own lattice. Against measurements, and as a share of their mean size, HSE06 missed the volumes of 12 dopants in Si, Ge, GaAs and diamond by 20% on average, the pressure shifts of 16 levels in Si, Ge, GaAs and InP by 19%, and the traceless dipoles of 6 defects in Si and diamond by 26%, with every clear sign right. Most of those levels' shifts are largely the band's own. No other host was checked, and so no oxide or nitride."], "members": [{"member": "Ca on a site of La", "note": "This volume probably depends on the supercell.", "HSE06": -2.3, "DD-r²SCAN": -2.5, "HSEsol": -2.9}, {"member": "Sr on a site of La", "note": "This volume probably depends on the supercell.", "HSE06": -0.1, "DD-r²SCAN": -0.1, "HSEsol": -0.9}], "agreement": {"margin": 0.7, "all methods": {"on_each_member's_sign": {"agree": 1, "disagree": 0, "too_close_to_tell": 1}, "on_each_pair's_order": {"agree": 1, "disagree": 0}}, "DD-r²SCAN against HSE06": {"on_each_member's_sign": {"agree": 1, "disagree": 0, "too_close_to_tell": 1}, "on_each_pair's_order": {"agree": 1, "disagree": 0}, "mean_difference": -0.1, "mean_absolute_difference_as_percent_of_the_mean_size": 8.3, "mean_absolute_difference_in_changes_between_members_as_percent_of_their_mean_size": 9.1}, "HSEsol against HSE06": {"on_each_member's_sign": {"agree": 1, "disagree": 0, "too_close_to_tell": 1}, "on_each_pair's_order": {"agree": 1, "disagree": 0}, "mean_difference": -0.7, "mean_absolute_difference_as_percent_of_the_mean_size": 58.3, "mean_absolute_difference_in_changes_between_members_as_percent_of_their_mean_size": 9.1}}}]}